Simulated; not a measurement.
{"material": "Ia-3 Y₂O₃(110) on Fm-3m MgO(100)", "family": "junctions of semiconductors and insulators", "design": {"substrate": "MgO", "film": "Y2O3", "fit": 1}, "method": "One abrupt interface between two stoichiometric slabs in vacuum, at 0 K, with the film strained to the substrate. Indices are on the axes of each space group's standard setting. Each crystal was relaxed beforehand in r²SCAN+rVV10 in VASP. The learned potential PET-MAD ranked its faces and endings, and with D3 chose the arrangement, and but for magnetic metals and some other magnets set the film's thinning and inner displacements and each slab's far face, which DFT holds as they are. r²SCAN+rVV10 in our DFT code (PAW, 480 eV, dipole correction) relaxed up to 6 Å on each side of the interface, and the same atoms of each slab alone, for up to three pairs of endings. The values are those of the pair with the highest work of separation less the cost of its two cuts, which is the potential's less what the bare slabs gain in DFT. Band edges are those of the unstrained bulk crystals in HSE06, plus any spin–orbit shift from r²SCAN in VASP, lined up by the atoms' potentials in each slab's middle, and followed to the interface along any field there.", "check_against_measurements": {"summary": "The valence offsets were compared with published measurements on 103 pairs, whatever face was measured, and the conduction offsets on 40, many of them derived from measured gaps. They were 0.91 and 0.93 eV off (root mean square). Half of the valence offsets were within 0.38 eV, but 19 missed by over 1 eV, and the worst by 3.9 eV. Sorted afterwards, those with a face that is said to be made neutral by a partly filled plane, or with a warning of a field, did no better than predicting no change, and those with a gap of over 6 eV were about 1.2 eV off. The work and the dipole are unchecked. About a fifth of the library was added after this comparison: most of its magnets, ordered alloys and semimetals, every crystal of over 24 atoms, and those with Pr, Nd or a noble gas.", "properties": {"valence offset": {"bar": "missed, with a mean error in a change of 0.92 eV, against a bar of 0.35 and 1.76 for predicting no change", "least_change_taken_as_resolved": "0.95 eV"}, "conduction offset": {"bar": "missed, with a mean error in a change of 0.70 eV, against a bar of 0.35 and 1.42 for predicting no change", "least_change_taken_as_resolved": "0.95 eV"}}}, "known_limit": "Our DFT code often warns that a k-mesh, which is shifted off Γ, lacks the crystal's symmetry. For 107 bulk crystals with that warning, the HSE06 gaps were within 0.1 eV of VASP's. Its effect on the slabs is untested.", "warnings": ["Only those faces of Y₂O₃ that have small cells were tried, so it may have one of lower energy.", "Nothing tests how far the two crystals would react in time, or whether this interface could be grown. Other faces, endings or oxygen contents can give very different values."], "substrate": {"formula": "MgO", "space_group": "Fm-3m", "lattice_lengths_A": [4.185, 4.185, 4.185], "face": "(100)", "cells_in_the_ending": 1, "outer_planes_before_relaxing": "MgO, MgO at 2.1 Å", "on_the_relaxed_bare_face": "each element's outermost atom lies at a depth of 0.0 Å for O and 0.0 Å for Mg", "hse06_gap_eV": 6.69, "r2scan_rvv10_gap_without_spin_orbit_coupling_eV": 5.78, "spin_orbit_coupling_included": false, "bare_ionisation_energy_eV": 6.3, "bare_electron_affinity_eV": -0.39}, "film": {"formula": "Y2O3", "space_group": "Ia-3", "lattice_lengths_A": [10.585, 10.585, 10.585], "face": "(110)", "cells_in_the_ending": 1, "outer_planes_before_relaxing": "Y₃O₃, YO₃ at 0.4 Å, YO₃ at 1.9 Å, Y₃O₂ at 2.2 Å", "on_the_relaxed_bare_face": "each element's outermost atom lies at a depth of 0.0 Å for O and 0.1 Å for Y", "note": "The lattice lengths are the unstrained crystal's, and the bare levels the strained film's.", "hse06_gap_eV": 5.68, "r2scan_rvv10_gap_without_spin_orbit_coupling_eV": 4.61, "spin_orbit_coupling_included": true, "bare_ionisation_energy_eV": 5.97, "bare_electron_affinity_eV": 0.29}, "fit": "1 cell of Y₂O₃(110) on 9 of MgO(100), with [1-11] along [011], in 78.8 Å² and 262 atoms; the film is strained by +2.7% and −3.2% in the plane and +0.3% along its normal", "values": {"valence_offset_eV": -0.06, "conduction_offset_eV": -1.07, "work_of_separation_J_per_m2": 0.93, "shortest_distance_across_A": 2.1, "interface_dipole_eV": -0.39, "alignment": "between types I and II, as the two valence edges are nearly level"}, "standard_errors": {}, "definitions": {"valence_offset_eV": "The film's valence edge less the substrate's.", "conduction_offset_eV": "The film's conduction edge less the substrate's.", "work_of_separation_J_per_m2": "The energy to part the interface into two relaxed slabs, with the film still strained.", "shortest_distance_across_A": "The shortest distance between an atom of the substrate and one of the film.", "interface_dipole_eV": "How far joining raises the film's levels against the substrate's, from where a common vacuum level puts them."}, "search": ["the learned potential PET-MAD, with D3's dispersion, relaxed 32 placings of 2 pairs of endings, and has a work of separation of 1.09 J/m² for this one", "MgO ends, before relaxing and in one cell of its face, in MgO, MgO at 2.1 Å", "Y₂O₃ ends, before relaxing and in one cell of its face, in Y₃O₃, YO₃ at 0.4 Å, YO₃ at 1.9 Å, Y₃O₂ at 2.2 Å"], "other_endings": ["in the same DFT with Y₂O₃ ending in YO₃, Y₃O₂ at 0.4 Å, O at 0.6 Å, Y₃O₃ at 2.1 Å, which ranks 0.09 J/m² behind: valence offset −0.19 eV, conduction offset −1.20 eV, dipole −0.36 eV and work of separation 0.83 J/m², with a bare ionisation energy of 6.13 eV for Y₂O₃ and O–Mg nearest across (its joined cell's furthest atom, of O, moved 0.88 Å)"], "bonding": "shortest distance across 2.10 Å (O–Mg, the film's atom first); contacts within 1.17 times their covalent radii and 0.7 Å of both atoms' shortest: O–Mg 3.8 per nm² at 2.10–2.30 Å, Y–O 6.3 per nm² at 2.38–2.96 Å, Y–Mg 3.8 per nm² at 2.98–3.06 Å", "structure": {"cell_A": [[-8.877, 0.0, 0.0], [-2.959, -8.877, 0.0], [0.0, 0.0, 50.4]], "symbols": "Mg O Mg O Mg O Mg O Mg O Mg O Mg O Mg O Mg O Mg O Mg O Mg O Mg O Mg O Mg O Mg O Mg O Mg O Mg O Mg O Mg O Mg O Mg O Mg O Mg O Mg O Mg O Mg O Mg O Mg O Mg O Mg O Mg O Mg O Mg O Mg O Mg O Mg O Mg O Mg O Mg O Mg O Mg O Mg O Mg O Mg O Mg O Mg O Mg O Mg O Mg O Mg O Mg O Mg O Mg O Mg O Mg O Mg O Mg O Mg O Mg O Mg O Mg O Mg O Mg O Mg O Mg O Mg O Mg O Mg O Mg O Mg O Mg O Mg O Mg O Mg O Mg O Mg O Mg O Mg O Mg O O Y O O Y Y O O Y O Y O O O Y Y O O O Y O Y O O Y Y O O Y O Y O O O Y Y O O O Y O Y O O Y Y O O Y O Y O O O Y Y O O O Y O Y O O Y Y O O Y O Y O O O Y Y O O O Y O Y O O Y Y O O Y O Y O O O Y Y O O O Y", "substrate_atoms": 162, "positions_from_the_learned_potential_A": [[-8.88, -5.92, 7.07], [-7.4, -4.44, 7.05], [-7.4, -4.44, 9.16], [-8.88, -5.92, 9.18], [-5.92, -2.96, 11.25], [-7.4, -4.44, 11.27], [-7.4, -4.44, 13.35], [-8.88, -2.96, 13.35], [-8.88, -5.92, 15.44], [-7.4, -4.44, 15.44], [-7.4, -4.44, 17.54], [-5.92, -5.92, 17.54], [-8.87, -5.92, 19.64], [-7.4, -4.44, 19.62], [-7.39, -4.48, 21.77], [-8.87, -5.93, 21.73], [-8.82, -5.99, 23.98], [-7.42, -4.43, 23.98], [-8.88, -2.96, 7.07], [-7.4, -1.48, 7.05], [-7.4, -1.48, 9.16], [-8.88, -2.96, 9.18], [-5.92, -0.0, 11.25], [-7.4, -1.48, 11.27], [-7.4, -1.48, 13.35], [-8.88, -0.0, 13.35], [-8.88, -2.96, 15.44], [-7.4, -1.48, 15.44], [-7.4, -1.48, 17.54], [-5.92, -2.96, 17.54], [-8.87, -2.97, 19.64], [-7.4, -1.48, 19.62], [-7.41, -1.47, 21.7], [-8.88, -2.96, 21.72], [-8.88, -2.95, 23.81], [-7.41, -1.47, 23.7], [-5.92, -5.92, 7.07], [-4.44, -4.44, 7.05], [-4.44, -4.44, 9.16], [-5.92, -5.92, 9.18], [-2.96, -2.96, 11.25], [-4.44, -4.44, 11.27], [-4.44, -4.44, 13.35], [-5.92, -2.96, 13.35], [-5.92, -5.92, 15.44], [-4.44, -4.44, 15.44], [-4.44, -4.44, 17.54], [-2.96, -5.92, 17.54], [-5.91, -5.91, 19.64], [-4.43, -4.43, 19.62], [-4.46, -4.43, 21.74], [-5.9, -5.9, 21.71], [-5.81, -5.9, 24.19], [-4.39, -4.34, 23.83], [-5.92, -2.96, 7.07], [-4.44, -1.48, 7.05], [-4.44, -1.48, 9.16], [-5.92, -2.96, 9.18], [-2.96, -0.0, 11.25], [-4.44, -1.48, 11.27], [-4.44, -1.48, 13.35], [-5.92, -0.0, 13.35], [-5.92, -2.96, 15.44], [-4.44, -1.48, 15.44], [-4.44, -1.48, 17.54], [-2.96, -2.96, 17.54], [-5.93, -2.97, 19.63], [-4.44, -1.48, 19.62], [-4.45, -1.51, 21.7], [-5.94, -2.98, 21.7], [-6.01, -2.92, 23.78], [-4.45, -1.54, 23.76], [-5.92, -0.0, 7.07], [-7.4, -7.4, 7.05], [-7.4, -7.4, 9.16], [-5.92, -0.0, 9.18], [-5.92, -5.92, 11.25], [-7.4, -7.4, 11.27], [-7.4, -7.4, 13.35], [-8.88, -5.92, 13.35], [-5.92, -0.0, 15.44], [-7.4, -7.4, 15.44], [-7.4, -7.4, 17.54], [-2.96, -0.0, 17.54], [-8.88, -8.87, 19.64], [-7.39, -7.4, 19.61], [-7.39, -7.36, 21.73], [-8.88, -8.87, 21.7], [-5.86, -0.06, 23.82], [-7.37, -7.44, 23.74], [-2.96, -5.92, 7.07], [-1.48, -4.44, 7.05], [-1.48, -4.44, 9.16], [-2.96, -5.92, 9.18], [-8.88, -2.96, 11.25], [-1.48, -4.44, 11.27], [-1.48, -4.44, 13.35], [-2.96, -2.96, 13.35], [-2.96, -5.92, 15.44], [-1.48, -4.44, 15.44], [-1.48, -4.44, 17.54], [-8.88, -5.92, 17.54], [-2.96, -5.92, 19.64], [-10.35, -4.44, 19.62], [-10.33, -4.45, 21.73], [-2.96, -5.92, 21.72], [-2.98, -5.85, 23.74], [-10.33, -4.46, 23.79], [-2.96, -2.96, 7.07], [-1.48, -1.48, 7.05], [-1.48, -1.48, 9.16], [-2.96, -2.96, 9.18], [-0.0, -0.0, 11.25], [-1.48, -1.48, 11.27], [-1.48, -1.48, 13.35], [-2.96, -0.0, 13.35], [-2.96, -2.96, 15.44], [-1.48, -1.48, 15.44], [-1.48, -1.48, 17.54], [-8.88, -2.96, 17.54], [-2.95, -2.96, 19.64], [-1.47, -1.48, 19.61], [-1.47, -1.46, 21.71], [-2.93, -2.95, 21.7], [-2.88, -2.97, 23.8], [-1.54, -1.41, 23.92], [-2.96, -0.0, 7.07], [-4.44, -7.4, 7.05], [-4.44, -7.4, 9.16], [-2.96, -0.0, 9.18], [-2.96, -5.92, 11.25], [-4.44, -7.4, 11.27], [-4.44, -7.4, 13.35], [-5.92, -5.92, 13.35], [-2.96, -0.0, 15.44], [-4.44, -7.4, 15.44], [-4.44, -7.4, 17.54], [-0.0, -0.0, 17.54], [-5.92, -8.87, 19.63], [-4.44, -7.39, 19.62], [-4.44, -7.38, 21.76], [-2.95, -0.01, 21.68], [-6.0, -8.84, 23.68], [-4.42, -7.4, 23.89], [-0.0, -0.0, 7.07], [-10.36, -7.4, 7.05], [-10.36, -7.4, 9.16], [-0.0, -0.0, 9.18], [-8.88, -5.92, 11.25], [-10.36, -7.4, 11.27], [-10.36, -7.4, 13.35], [-2.96, -5.92, 13.35], [0.0, 0.0, 15.44], [-10.36, -7.4, 15.44], [-10.36, -7.4, 17.54], [-8.88, -8.88, 17.54], [-2.96, -8.87, 19.64], [-10.36, -7.4, 19.62], [-10.35, -7.41, 21.75], [-2.97, -8.86, 21.72], [-8.84, -0.05, 23.96], [-10.4, -7.4, 23.96], [-6.91, -5.84, 43.35], [-2.03, -3.87, 43.18], [-4.18, -3.63, 43.29], [-9.51, -8.51, 43.14], [-4.77, -5.85, 42.97], [-7.7, -1.42, 42.95], [-8.78, -3.34, 43.16], [-5.22, -8.03, 42.71], [-7.47, -7.85, 42.78], [-2.48, -5.87, 42.73], [-7.61, -4.62, 41.65], [-8.69, -0.39, 41.39], [-2.26, -2.76, 41.36], [-6.74, -2.44, 41.35], [-4.56, -2.83, 41.25], [-10.5, -7.31, 41.32], [-4.26, -0.58, 41.1], [-5.43, -5.01, 41.07], [-8.35, -6.72, 41.08], [-2.0, -0.47, 40.98], [-2.41, -5.88, 39.68], [-7.87, -1.61, 39.56], [-8.43, -3.91, 39.6], [-5.47, -7.78, 39.44], [-7.71, -8.11, 39.34], [-1.77, -3.69, 39.33], [-9.94, -8.44, 39.25], [-4.0, -3.43, 39.13], [-4.58, -5.73, 39.12], [-1.13, -1.48, 39.02], [-10.46, -6.83, 37.72], [-4.09, -0.62, 37.66], [-7.05, -2.29, 37.62], [-8.17, -6.76, 37.56], [-7.88, -4.49, 37.46], [-1.93, -0.04, 37.49], [-5.73, -4.9, 37.38], [-10.17, -4.6, 37.3], [-3.74, -6.98, 37.32], [-4.89, -2.7, 37.22], [-1.05, -1.38, 35.93], [-7.89, -8.27, 35.86], [-10.18, -8.1, 35.86], [-3.75, -3.83, 35.65], [-7.7, -1.46, 35.6], [-4.74, -5.89, 35.6], [-5.73, -7.96, 35.55], [-8.18, -3.7, 35.34], [-1.59, -3.52, 35.34], [-5.47, -1.53, 35.27], [-1.63, -0.21, 33.98], [-5.74, -4.81, 33.88], [-8.19, -7.2, 33.9], [-3.75, -6.89, 33.82], [-10.48, -7.31, 33.74], [-4.59, -2.87, 33.71], [-10.19, -5.04, 33.64], [-8.35, -0.62, 33.58], [-2.43, -2.29, 33.54], [-7.9, -4.96, 33.48], [-5.37, -1.43, 32.17], [-4.9, -6.05, 32.09], [-5.48, -8.35, 32.07], [-8.43, -3.35, 31.96], [-1.78, -3.68, 31.85], [-7.7, -8.12, 31.85], [-4.02, -4.0, 31.74], [-9.92, -7.88, 31.63], [-7.54, -1.31, 31.61], [-7.07, -5.93, 31.53], [-4.54, -2.38, 30.23], [-10.0, -5.08, 30.15], [-4.06, -6.76, 30.14], [-2.25, -2.33, 30.03], [-1.95, -0.07, 30.0], [-7.84, -4.47, 30.01], [-8.66, -0.48, 29.82], [-4.26, -0.13, 29.78], [-6.69, -2.53, 29.78], [-10.8, -7.18, 29.76], [-7.0, -5.83, 28.43], [-1.96, -3.9, 28.38], [-4.26, -3.73, 28.4], [-9.66, -8.28, 28.09], [-4.77, -5.97, 28.13], [-7.62, -1.49, 27.98], [-8.72, -3.46, 28.05], [-5.16, -8.19, 27.88], [-7.48, -7.99, 27.78], [-2.56, -5.99, 27.77], [-7.52, -4.63, 26.55], [-8.68, -0.32, 26.15], [-2.31, -2.95, 26.35], [-6.62, -2.6, 26.33], [-4.53, -3.0, 26.38], [-10.54, -7.3, 26.35], [-4.11, -0.74, 26.42], [-5.45, -5.27, 26.13], [-8.61, -6.44, 26.03], [-1.92, -0.85, 26.3]], "relaxed_positions_A": [[-8.88, -5.92, 7.07], [-7.4, -4.44, 7.05], [-7.4, -4.44, 9.16], [-8.88, -5.92, 9.18], [-5.92, -2.96, 11.25], [-7.4, -4.44, 11.27], [-7.4, -4.44, 13.35], [-8.88, -2.96, 13.35], [-8.88, -5.92, 15.44], [-7.4, -4.44, 15.44], [-7.4, -4.44, 17.54], [-5.92, -5.92, 17.54], [-8.88, -5.92, 19.64], [-7.4, -4.44, 19.64], [-7.39, -4.48, 21.77], [-8.88, -5.93, 21.76], [-8.82, -6.0, 23.98], [-7.43, -4.43, 24.03], [-8.88, -2.96, 7.07], [-7.4, -1.48, 7.05], [-7.4, -1.48, 9.16], [-8.88, -2.96, 9.18], [-5.92, -0.0, 11.25], [-7.4, -1.48, 11.27], [-7.4, -1.48, 13.35], [-8.88, 0.0, 13.35], [-8.88, -2.96, 15.44], [-7.4, -1.48, 15.44], [-7.4, -1.48, 17.54], [-5.92, -2.96, 17.54], [-8.88, -2.97, 19.64], [-7.4, -1.48, 19.63], [-7.41, -1.47, 21.71], [-8.89, -2.96, 21.75], [-8.88, -2.95, 23.82], [-7.41, -1.48, 23.72], [-5.92, -5.92, 7.07], [-4.44, -4.44, 7.05], [-4.44, -4.44, 9.16], [-5.92, -5.92, 9.18], [-2.96, -2.96, 11.25], [-4.44, -4.44, 11.27], [-4.44, -4.44, 13.35], [-5.92, -2.96, 13.35], [-5.92, -5.92, 15.44], [-4.44, -4.44, 15.44], [-4.44, -4.44, 17.54], [-2.96, -5.92, 17.54], [-5.91, -5.92, 19.64], [-4.43, -4.44, 19.64], [-4.46, -4.43, 21.75], [-5.9, -5.9, 21.75], [-5.82, -5.9, 24.19], [-4.39, -4.34, 23.87], [-5.92, -2.96, 7.07], [-4.44, -1.48, 7.05], [-4.44, -1.48, 9.16], [-5.92, -2.96, 9.18], [-2.96, -0.0, 11.25], [-4.44, -1.48, 11.27], [-4.44, -1.48, 13.35], [-5.92, 0.0, 13.35], [-5.92, -2.96, 15.44], [-4.44, -1.48, 15.44], [-4.44, -1.48, 17.54], [-2.96, -2.96, 17.54], [-5.93, -2.97, 19.63], [-4.44, -1.48, 19.63], [-4.45, -1.51, 21.71], [-5.94, -2.98, 21.72], [-6.01, -2.92, 23.79], [-4.44, -1.55, 23.8], [-5.92, -0.0, 7.07], [-7.4, -7.4, 7.05], [-7.4, -7.4, 9.16], [-5.92, -0.0, 9.18], [-5.92, -5.92, 11.25], [-7.4, -7.4, 11.27], [-7.4, -7.4, 13.35], [-8.88, -5.92, 13.35], [-5.92, 0.0, 15.44], [-7.4, -7.4, 15.44], [-7.4, -7.4, 17.54], [-2.96, 0.0, 17.54], [-8.88, -8.87, 19.64], [-7.4, -7.39, 19.63], [-7.39, -7.36, 21.74], [-8.88, -8.87, 21.73], [-5.87, -0.06, 23.83], [-7.37, -7.44, 23.77], [-2.96, -5.92, 7.07], [-1.48, -4.44, 7.05], [-1.48, -4.44, 9.16], [-2.96, -5.92, 9.18], [-8.88, -2.96, 11.25], [-1.48, -4.44, 11.27], [-1.48, -4.44, 13.35], [-2.96, -2.96, 13.35], [-2.96, -5.92, 15.44], [-1.48, -4.44, 15.44], [-1.48, -4.44, 17.54], [-8.88, -5.92, 17.54], [-2.96, -5.92, 19.64], [-10.35, -4.44, 19.64], [-10.33, -4.45, 21.74], [-2.96, -5.92, 21.74], [-2.98, -5.85, 23.76], [-10.33, -4.46, 23.82], [-2.96, -2.96, 7.07], [-1.48, -1.48, 7.05], [-1.48, -1.48, 9.16], [-2.96, -2.96, 9.18], [-0.0, -0.0, 11.25], [-1.48, -1.48, 11.27], [-1.48, -1.48, 13.35], [-2.96, 0.0, 13.35], [-2.96, -2.96, 15.44], [-1.48, -1.48, 15.44], [-1.48, -1.48, 17.54], [-8.88, -2.96, 17.54], [-2.95, -2.96, 19.63], [-1.47, -1.48, 19.63], [-1.47, -1.46, 21.71], [-2.93, -2.95, 21.72], [-2.88, -2.97, 23.79], [-1.54, -1.41, 23.95], [-2.96, -0.0, 7.07], [-4.44, -7.4, 7.05], [-4.44, -7.4, 9.16], [-2.96, -0.0, 9.18], [-2.96, -5.92, 11.25], [-4.44, -7.4, 11.27], [-4.44, -7.4, 13.35], [-5.92, -5.92, 13.35], [-2.96, 0.0, 15.44], [-4.44, -7.4, 15.44], [-4.44, -7.4, 17.54], [0.0, 0.0, 17.54], [-5.92, -8.87, 19.63], [-4.44, -7.39, 19.64], [-4.44, -7.38, 21.76], [-2.95, -0.01, 21.69], [-6.0, -8.84, 23.68], [-4.42, -7.42, 23.94], [-0.0, -0.0, 7.07], [-10.36, -7.4, 7.05], [-10.36, -7.4, 9.16], [-0.0, -0.0, 9.18], [-8.88, -5.92, 11.25], [-10.36, -7.4, 11.27], [-10.36, -7.4, 13.35], [-2.96, -5.92, 13.35], [0.0, 0.0, 15.44], [-10.36, -7.4, 15.44], [-10.36, -7.4, 17.54], [-8.88, -8.88, 17.54], [-2.96, -8.87, 19.64], [-10.36, -7.4, 19.64], [-10.35, -7.41, 21.75], [-2.97, -8.86, 21.75], [-8.84, -0.05, 23.95], [-10.4, -7.4, 24.0], [-6.91, -5.84, 43.37], [-2.03, -3.86, 43.2], [-4.18, -3.63, 43.31], [-9.51, -8.51, 43.16], [-4.78, -5.84, 42.99], [-7.7, -1.42, 42.97], [-8.79, -3.33, 43.18], [-5.22, -8.02, 42.73], [-7.47, -7.85, 42.8], [-2.48, -5.86, 42.75], [-7.61, -4.61, 41.66], [-8.69, -0.38, 41.41], [-2.26, -2.75, 41.38], [-6.74, -2.43, 41.37], [-4.56, -2.82, 41.27], [-10.5, -7.3, 41.34], [-4.26, -0.58, 41.12], [-5.43, -5.01, 41.09], [-8.35, -6.71, 41.09], [-2.0, -0.46, 41.0], [-2.41, -5.87, 39.7], [-7.87, -1.61, 39.58], [-8.43, -3.91, 39.62], [-5.47, -7.77, 39.46], [-7.71, -8.1, 39.36], [-1.78, -3.68, 39.35], [-9.94, -8.43, 39.27], [-4.0, -3.43, 39.15], [-4.58, -5.73, 39.14], [-1.13, -1.48, 39.04], [-10.46, -6.83, 37.74], [-4.1, -0.62, 37.68], [-7.05, -2.28, 37.64], [-8.17, -6.75, 37.58], [-7.88, -4.48, 37.48], [-1.93, -0.03, 37.51], [-5.73, -4.89, 37.4], [-10.17, -4.59, 37.32], [-3.74, -6.97, 37.34], [-4.89, -2.7, 37.24], [-1.05, -1.38, 35.95], [-7.89, -8.27, 35.88], [-10.18, -8.09, 35.88], [-3.75, -3.82, 35.67], [-7.7, -1.45, 35.62], [-4.74, -5.89, 35.62], [-5.74, -7.95, 35.57], [-8.18, -3.69, 35.36], [-1.59, -3.52, 35.36], [-5.47, -1.52, 35.29], [-1.63, -0.21, 33.99], [-5.75, -4.81, 33.9], [-8.19, -7.19, 33.92], [-3.75, -6.89, 33.84], [-10.48, -7.3, 33.76], [-4.6, -2.87, 33.73], [-10.19, -5.03, 33.66], [-8.35, -0.62, 33.6], [-2.43, -2.29, 33.56], [-7.9, -4.95, 33.49], [-5.38, -1.42, 32.19], [-4.9, -6.04, 32.11], [-5.48, -8.35, 32.09], [-8.43, -3.35, 31.98], [-1.78, -3.67, 31.87], [-7.7, -8.11, 31.87], [-4.02, -3.99, 31.76], [-9.92, -7.87, 31.65], [-7.54, -1.3, 31.63], [-7.07, -5.92, 31.55], [-4.54, -2.37, 30.23], [-10.01, -5.08, 30.19], [-4.06, -6.76, 30.18], [-2.25, -2.32, 30.06], [-1.95, -0.06, 30.01], [-7.84, -4.46, 30.02], [-8.67, -0.47, 29.86], [-4.26, -0.12, 29.81], [-6.69, -2.52, 29.82], [-10.81, -7.17, 29.77], [-7.0, -5.82, 28.47], [-1.96, -3.89, 28.4], [-4.26, -3.73, 28.43], [-9.67, -8.27, 28.12], [-4.78, -5.95, 28.15], [-7.62, -1.49, 27.99], [-8.71, -3.46, 28.09], [-5.17, -8.17, 27.91], [-7.5, -7.97, 27.8], [-2.56, -5.99, 27.8], [-7.52, -4.64, 26.56], [-8.69, -0.33, 26.22], [-2.3, -2.93, 26.4], [-6.61, -2.61, 26.38], [-4.53, -3.01, 26.37], [-10.56, -7.3, 26.37], [-4.13, -0.77, 26.5], [-5.46, -5.28, 26.17], [-8.61, -6.46, 26.08], [-1.93, -0.83, 26.29]], "largest_force_eV_per_A": 0.018}, "run_times": ["structure search with the learned potential PET-MAD and D3 (262 atoms): 476 s on 16 vCPUs (AMD EPYC).", "r²SCAN+rVV10 potentials and edges of a bulk crystal in our DFT code, 2 runs (2 to 40 atoms): 6 to 9 s each on 16 vCPUs (AMD EPYC, Intel Xeon).", "HSE06 band edges of a bulk crystal in our DFT code (2 atoms): 4 s on 16 vCPUs (AMD EPYC).", "HSE06 band edges of a bulk crystal in our DFT code (40 atoms): 12 s on 60 vCPUs (AMD EPYC).", "r²SCAN+rVV10 relaxation of a slab in our DFT code, 5 runs (100 to 262 atoms): 51 to 699 s each on 16 vCPUs (AMD EPYC, Intel Xeon).", "r²SCAN+rVV10 single point of a slab in our DFT code, 2 runs (262 atoms): 327 to 678 s each on 60 vCPUs (AMD EPYC, Intel Xeon).", "r²SCAN+rVV10 single point of a slab in our DFT code, 3 runs (100 to 162 atoms): 72 to 115 s each on 16 vCPUs (AMD EPYC)."]}